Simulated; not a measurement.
{"formula": "Zr4MnGa3", "space_group": "Pmm2", "property": "orbital make-up of the electronic states", "method": {"name": "r²SCAN, with Löwdin's projections of the states", "program": "our DFT code", "known_error": "In our tests on 61 crystals, our DFT code and VASP agreed within 0.05 eV on a centre and 1 point on a share nine times in ten, but another choice of orbitals often changes a share by 10 to 60% of itself, and typically moves a centre by 0.1 eV, or by 0.3 for an early metal's d and 0.7 for a metal's p."}, "notes": ["Our DFT code projects the states on free atoms' orbitals, made orthogonal by Löwdin's method, and our own script averages over energy, so counts and shares are approximate.", "A shell's centre is the mean energy of the middle 80% of its filled states, over all its element's atoms, and its marks are the means around their 10% and 90% points. Its count includes its share of the bonds, so a formally empty shell has one too.", "Energies are from the Fermi level, and states are counted down to −12 eV, or −17 for Zr 4d, Ga 4s and Ga 4p. A shell may have gaps between its marks, so its centre is a mean and needn't be a level. Weight in a distant band can pull a mark far out, and the centre too.", "Densities of states are of both spins, and are converged to about 5%, except beside narrow peaks and in dips. Those at the Fermi level are averaged over about 0.1 eV, so beside a steep edge they take in its tail.", "The rest of the states lies in shells that aren't named, such as most elements' outer s, or in no orbital, as between the atoms. Most metals' empty p shells aren't projected on, so their neighbours' counts and shares take in part of that weight.", "The remaining notes are on the crystal's structure and ground state.", "r²SCAN can give a metal moments that are too large, or that the real one lacks, and can choose the wrong order."], "values": {"filled_shells": {"Zr 4d": {"electrons_per_atom": 3.0, "centre_eV": -1.53, "lower_mark_eV": -4.6, "upper_mark_eV": -0.3}, "Mn 3d": {"electrons_per_atom": 5.6, "centre_eV": -2.74, "lower_mark_eV": -3.5, "upper_mark_eV": -1.0}, "Ga 4s": {"electrons_per_atom": 1.1, "centre_eV": -6.64, "lower_mark_eV": -8.6, "upper_mark_eV": -3.2}, "Ga 4p": {"electrons_per_atom": 2.5, "centre_eV": -2.29, "lower_mark_eV": -5.7, "upper_mark_eV": -0.7}}, "states_at_the_fermi_level_per_eV_per_atom": 0.6, "mean_states_per_eV_per_atom_in_ranges_from_the_fermi_level": {"−1.5 to 0 eV": 0.94, "−0.3 to 0 eV": 0.64, "0 to 0.3 eV": 0.58, "0 to 1.5 eV": 0.62}, "shares_at_the_fermi_level_percent": {"Zr 4d": 71, "Ga 4p": 13, "Mn 3d": 8, "the rest": 8}, "states_at_the_fermi_level_per_eV_per_atom_of_its_element": {"Zr 4d": 0.85, "Mn 3d": 0.37, "Ga 4s": 0.008, "Ga 4p": 0.2}}, "structure": {"cell": {"a": 3.804, "b": 3.905, "c": 10.34}, "sites": [["Zr", "1a", 0, 0, 0], ["Zr", "1b", 0, 0.5, 0.2933], ["Zr", "1c", 0.5, 0, 0.4988], ["Zr", "1d", 0.5, 0.5, 0.7924], ["Mn", "1a", 0, 0, 0.7246], ["Ga", "1b", 0, 0.5, 0.5666], ["Ga", "1c", 0.5, 0, 0.2255], ["Ga", "1d", 0.5, 0.5, 0.0707]], "relaxed_in": "r²SCAN", "starting_structure": "a guess, made by putting other elements into a known structure and scaling its cell"}, "ground_state": {"method": "r²SCAN", "program": "our DFT code", "energy_above_hull_meV_per_atom": 57, "magnetic_order": "antiferromagnetic"}, "notes_on_the_results": {"notes": ["Within 1.5 eV of the Fermi level the density of states, per eV and atom and averaged over about 0.1 eV, is highest (1.17) at −0.75 eV. It stays above half of that from −2.03 to +0.08 eV, which reaches beyond those 1.5 eV. Within 1.5 eV of the Fermi level it is lowest (0.50) at +1.05 eV."]}, "run_times": {"this_property": ["Our DFT code, r²SCAN single point with density of states (16 atoms, 243 k-points, 1,156-point k-mesh for the density of states, spin-polarised): 5.6 min on 16 vCPUs (AMD EPYC)."]}}